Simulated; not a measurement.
{"series": "Wet etching by peracetic acid with HF, as an oxidant, with 3 further water molecules: Si–H, with F or GeH₃ on the centre", "what_changes": "the number of GeH₃ groups on the centre", "about": "These values are gathered from the members' own records, and the series may have further members that aren't given here. A pair of members is compared in the methods that have both. The methods disagree on it if two put it in opposite orders, each by more than any stated margin, and it's otherwise too close to tell if one is within that margin. Signs are counted likewise. A percentage is null where the mean size is within the margin. Agreement between methods doesn't show that they're right.", "quantities": [{"quantity": "the free-energy barrier at 25 °C, in kJ/mol, as the largest rise from the separate reactants, their complex or an intermediate", "methods_and_checks": ["Each cluster is a free molecule, whose name gives the bond that breaks after a dash, or as atoms 1 and 2 of its SMILES, and one step's rate isn't a film's etch rate. The functionals' values are def2-TZVPD single points by PySCF 2.15.1, in SMD water unless another continuum is named, on B3LYP-D4's structures, which a learned potential proposed, and with B3LYP-D4's vibrations. Any CCSD(T) is Psi4 1.11's DLPNO, with MP2's correction to the basis limit and ωB97M-V's solvation. The separate reactants are the cluster alone, and the etchant with its waters, each at 1 mol/L but for water, which is pure. Every method's barrier is along the path whose top is the lowest found by ωB97M-V, though it may start from a minimum beside that path, and every method's highest free energy is on that same path, which needn't be the lowest by the other methods. These calculations missed their check against measurements. ωB97M-V's barriers are 13 kJ/mol (17%) off on average for molecules in water, and order 49 of 53 clearly different pairs rightly, but its differences are about as far off as the measured ones are large. Against films' etch rates it's 27 kJ/mol (30%) off for Si, Ge and their compounds, and 44 (54%) too low for metals' oxides. It orders only 24 of 35 clear pairs of films rightly, and wrongly makes nitride faster than silica in dilute HF, and Ge slower than Si in H₂O₂.", "In our oxidations by peroxides, ωB97M-V is on average 14 kJ/mol (about 12% of the barrier) above CCSD(T) at 100 highest saddles whose O–O is over 1.7 Å, by up to 49, but on average level with it at 292 shorter ones. So a barrier with a long O–O is probably too high, and its choice between two mechanisms with unlike O–O lengths is unreliable.", "The products' complex is the lowest oxidised form that was found, which may lie further steps beyond the last saddle.", "The etchant's parts start together, and the cost of bringing them together from a dilute bath is left out."], "members": [{"member": "SiF₃–H", "note": "Oxidation in several steps. Its zero leaves out the coming together of C₂H₄O₃ and HF from a dilute bath, whose free energy is +7 kJ/mol by ωB97M-V at 1 mol/L, from three waters round each.", "ωB97M-V": 74.8, "LC-ωPBE-D3(BJ)": 89.6, "ωB97M-V in C-PCM": 86.8}, {"member": "Si(GeH₃)₃–H", "note": "Oxidation in one step. Its zero leaves out the coming together of C₂H₄O₃ and HF from a dilute bath, whose free energy is +7 kJ/mol by ωB97M-V at 1 mol/L, from three waters round each. Its record lists a doubt.", "ωB97M-V": 139.5, "PBE0-D3(BJ)": 116.8, "LC-ωPBE-D3(BJ)": 155.4, "ωB97M-V in C-PCM": 147.0}]}, {"quantity": "the path's highest free energy above the separate reactants at 25 °C, in kJ/mol", "methods_and_checks": ["Each cluster is a free molecule, whose name gives the bond that breaks after a dash, or as atoms 1 and 2 of its SMILES, and one step's rate isn't a film's etch rate. The functionals' values are def2-TZVPD single points by PySCF 2.15.1, in SMD water unless another continuum is named, on B3LYP-D4's structures, which a learned potential proposed, and with B3LYP-D4's vibrations. Any CCSD(T) is Psi4 1.11's DLPNO, with MP2's correction to the basis limit and ωB97M-V's solvation. The separate reactants are the cluster alone, and the etchant with its waters, each at 1 mol/L but for water, which is pure. Every method's barrier is along the path whose top is the lowest found by ωB97M-V, though it may start from a minimum beside that path, and every method's highest free energy is on that same path, which needn't be the lowest by the other methods. These calculations missed their check against measurements. ωB97M-V's barriers are 13 kJ/mol (17%) off on average for molecules in water, and order 49 of 53 clearly different pairs rightly, but its differences are about as far off as the measured ones are large. Against films' etch rates it's 27 kJ/mol (30%) off for Si, Ge and their compounds, and 44 (54%) too low for metals' oxides. It orders only 24 of 35 clear pairs of films rightly, and wrongly makes nitride faster than silica in dilute HF, and Ge slower than Si in H₂O₂.", "In our oxidations by peroxides, ωB97M-V is on average 14 kJ/mol (about 12% of the barrier) above CCSD(T) at 100 highest saddles whose O–O is over 1.7 Å, by up to 49, but on average level with it at 292 shorter ones. So a barrier with a long O–O is probably too high, and its choice between two mechanisms with unlike O–O lengths is unreliable.", "The products' complex is the lowest oxidised form that was found, which may lie further steps beyond the last saddle.", "The etchant's parts start together, and the cost of bringing them together from a dilute bath is left out."], "members": [{"member": "SiF₃–H", "ωB97M-V": 72.3, "LC-ωPBE-D3(BJ)": 88.6, "ωB97M-V in C-PCM": 86.8}, {"member": "Si(GeH₃)₃–H", "ωB97M-V": 139.5, "PBE0-D3(BJ)": 116.8, "LC-ωPBE-D3(BJ)": 155.4, "ωB97M-V in C-PCM": 147.0}]}]}